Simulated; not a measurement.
{"series": "Guests at the Σ13 (431)[-111] symmetric tilt boundary of W (bcc)", "what_changes": "the guest", "about": "These values are gathered from the members' own records, and the series may have further members that aren't given here. A pair of members is compared in the methods that have both. The methods disagree on it if two put it in opposite orders, each by more than any stated margin, and it's otherwise too close to tell if one is within that margin. Signs are counted likewise. A percentage is null where the mean size is within the margin. Agreement between methods doesn't show that they're right.", "quantities": [{"quantity": "segregation energy, in eV: the guest's lowest form at the boundary less its lowest in the bulk, so negative where it's bound", "methods_and_checks": ["r²SCAN relaxations, from a learned potential's search, with the other methods as single points on those structures, scaled to their own lattices. They're at 0 K, with one guest in a small periodic cell. In our tests on 14 cases in metals, twice the area moved the lowest segregation energy by 0.04 eV on average (6% of the mean size, and at most 0.20 eV), and the change in the work of separation by 0.05 eV on average (5% of the mean size, and at most 0.39 eV). Harder searches on other potentials found a form over 0.05 eV lower, in the bulk or at the boundary, in none of 40 random cases, and on the faces in 1 of 40. This sort missed its lab check, of segregation energies in metals. Differences between guests' enthalpies in one metal were off by 0.43 eV, or 139% of their measured size. The median of three of our higher-energy boundaries stood for a polycrystal. Ours is the lowest site's energy at 0 K, while a measurement is made hot, and averages over many sites."], "members": [{"member": "B", "r²SCAN": -3.31, "PBEsol": -3.23, "RPBE": -2.99}, {"member": "C", "note": "In RPBE, at the boundary, there's no value. Another form or spin state lies over 0.05 eV below r²SCAN's lowest there, in that method.", "r²SCAN": -2.33, "PBEsol": -2.28}, {"member": "Si", "r²SCAN": -1.21, "PBEsol": -1.08, "RPBE": -1.08}], "agreement": {"margin": 0.05, "all methods": {"on_each_member's_sign": {"agree": 3, "disagree": 0}, "on_each_pair's_order": {"agree": 3, "disagree": 0}}, "PBEsol against r²SCAN": {"on_each_member's_sign": {"agree": 3, "disagree": 0}, "on_each_pair's_order": {"agree": 3, "disagree": 0}, "mean_difference": 0.0867, "mean_absolute_difference_as_percent_of_the_mean_size": 3.8, "mean_absolute_difference_in_changes_between_members_as_percent_of_their_mean_size": 3.8}, "RPBE against r²SCAN": {"on_each_member's_sign": {"agree": 2, "disagree": 0}, "on_each_pair's_order": {"agree": 1, "disagree": 0}, "mean_difference": 0.225, "mean_absolute_difference_as_percent_of_the_mean_size": 10.0, "mean_absolute_difference_in_changes_between_members_as_percent_of_their_mean_size": 9.0}}}, {"quantity": "change in the ideal work of separation, in eV for each guest, when the boundary is parted into two free faces, with the guest in its lowest form on or just under either face", "methods_and_checks": ["r²SCAN relaxations, from a learned potential's search, with the other methods as single points on those structures, scaled to their own lattices. They're at 0 K, with one guest in a small periodic cell. In our tests on 14 cases in metals, twice the area moved the lowest segregation energy by 0.04 eV on average (6% of the mean size, and at most 0.20 eV), and the change in the work of separation by 0.05 eV on average (5% of the mean size, and at most 0.39 eV). Harder searches on other potentials found a form over 0.05 eV lower, in the bulk or at the boundary, in none of 40 random cases, and on the faces in 1 of 40. This sort passed its lab check, of the sign of a guest's effect on cohesion in metals. Most of those measurements are loose, and the size of the change is unchecked."], "members": [{"member": "B", "r²SCAN": 0.57, "PBEsol": 0.62, "RPBE": 0.57}, {"member": "C", "note": "In RPBE, at the boundary, there's no value. Another form or spin state lies over 0.05 eV below r²SCAN's lowest there, in that method.", "r²SCAN": -0.06, "PBEsol": 0.15}, {"member": "Si", "r²SCAN": -1.05, "PBEsol": -0.96, "RPBE": -0.97}], "agreement": {"margin": 0.05, "all methods": {"on_each_member's_sign": {"agree": 2, "disagree": 1}, "on_each_pair's_order": {"agree": 3, "disagree": 0}}, "PBEsol against r²SCAN": {"on_each_member's_sign": {"agree": 2, "disagree": 1}, "on_each_pair's_order": {"agree": 3, "disagree": 0}, "mean_difference": 0.117, "mean_absolute_difference_as_percent_of_the_mean_size": 20.8, "mean_absolute_difference_in_changes_between_members_as_percent_of_their_mean_size": 9.9}, "RPBE against r²SCAN": {"on_each_member's_sign": {"agree": 2, "disagree": 0}, "on_each_pair's_order": {"agree": 1, "disagree": 0}, "mean_difference": 0.04, "mean_absolute_difference_as_percent_of_the_mean_size": 4.9, "mean_absolute_difference_in_changes_between_members_as_percent_of_their_mean_size": 4.9}}}]}